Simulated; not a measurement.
{"series": "Adsorption of NHx on GaAs(100)-(2×2), ending in As–S pairs", "what_changes": "the number of H", "about": "These values are gathered from the members' own records, and the series may have further members that aren't given here. A pair of members is compared in the methods that have both. The methods disagree on it if two put it in opposite orders, each by more than any stated margin, and it's otherwise too close to tell if one is within that margin. Signs are counted likewise. A percentage is null where the mean size is within the margin. Agreement between methods doesn't show that they're right.", "quantities": [{"quantity": "adsorption energy, in eV", "methods_and_checks": ["Plane-wave PAW DFT, with one adsorbate in a periodic slab's cell. A learned potential proposed the poses, r²SCAN+rVV10 relaxed the best, and the other functionals took its lowest structure, which they relaxed again on metals and left as it was elsewhere, so another form may be lower in them. Each value is for the lowest structure found in which the adsorbate stays whole, counted from the clean slab and the free adsorbate, and is negative for binding. A member that reacted in every start, or in effect in its lowest structure, is missing. Reactions weren't searched for and no barrier was calculated, so a member with no remark on a lower product may be only metastable too. Members can also differ in their cell, as each one's coverage shows, and unlike surfaces in their slab's thickness and in how fully they're ended."], "members": [{"member": "N", "note": "0.8 per nm²; N bonded to the surface's As at 1.80 Å, reaching below the outermost atoms; its class is unchecked against measurements", "r²SCAN+rVV10": -3.85, "rev-vdW-DF2": -4.12, "RPBE-D3": -3.87, "HSE06-D3": -3.79, "ωB97M-V": -3.88}, {"member": "NH2", "note": "0.8 per nm²; N bonded to the surface's As at 1.85 Å, with 1 As–S bond of the slab opened; its class is unchecked against measurements", "r²SCAN+rVV10": -1.81, "rev-vdW-DF2": -1.85, "RPBE-D3": -1.66, "HSE06-D3": -1.8, "ωB97M-V": -1.86}, {"member": "NH3", "note": "0.8 per nm²; N partly bonded to the surface's As at 2.35 Å, hydrogen-bonded; its class is unchecked against measurements", "r²SCAN+rVV10": -0.53, "rev-vdW-DF2": -0.47, "RPBE-D3": -0.42, "HSE06-D3": -0.52, "ωB97M-V": -0.49}], "agreement": {"margin": 0.05, "all methods": {"on_each_member's_sign": {"agree": 3, "disagree": 0}, "on_each_pair's_order": {"agree": 3, "disagree": 0}}, "rev-vdW-DF2 against r²SCAN+rVV10": {"on_each_member's_sign": {"agree": 3, "disagree": 0}, "on_each_pair's_order": {"agree": 3, "disagree": 0}, "mean_difference": -0.0833, "mean_absolute_difference_as_percent_of_the_mean_size": 6.0, "mean_absolute_difference_in_changes_between_members_as_percent_of_their_mean_size": 9.9}, "RPBE-D3 against r²SCAN+rVV10": {"on_each_member's_sign": {"agree": 3, "disagree": 0}, "on_each_pair's_order": {"agree": 3, "disagree": 0}, "mean_difference": 0.08, "mean_absolute_difference_as_percent_of_the_mean_size": 4.5, "mean_absolute_difference_in_changes_between_members_as_percent_of_their_mean_size": 5.1}, "HSE06-D3 against r²SCAN+rVV10": {"on_each_member's_sign": {"agree": 3, "disagree": 0}, "on_each_pair's_order": {"agree": 3, "disagree": 0}, "mean_difference": 0.0267, "mean_absolute_difference_as_percent_of_the_mean_size": 1.3, "mean_absolute_difference_in_changes_between_members_as_percent_of_their_mean_size": 1.5}, "ωB97M-V against r²SCAN+rVV10": {"on_each_member's_sign": {"agree": 3, "disagree": 0}, "on_each_pair's_order": {"agree": 3, "disagree": 0}, "mean_difference": -0.0133, "mean_absolute_difference_as_percent_of_the_mean_size": 1.9, "mean_absolute_difference_in_changes_between_members_as_percent_of_their_mean_size": 2.7}}}]}